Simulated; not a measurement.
{"property": "nucleation of a metal on a surface: a small cluster, flat against heaped", "metal": "Fe", "atoms": 6, "substrate": "bare Si(100), with buckled dimers (p(2×2))", "series": ["Fe clusters on bare Si(100), with buckled dimers (p(2×2)), by the number of atoms", "Clusters of 6 atoms on bare Si(100), with buckled dimers (p(2×2)), by the metal", "Clusters of 6 Fe atoms, by the substrate"], "slab": "The slab was cut from the bulk crystal, with 7 atomic layers and an H-capped back. The lowest 2 layers and their H are held. Its cell has 72 atoms. The p(2×2) buckling stands in for the real face's closely related c(4×2).", "method": "Plane-wave PAW DFT, with a dipole correction, a 2×2 k-mesh shifted off Γ and 0.03 eV of Gaussian smearing, from which the energies are extrapolated to none. r²SCAN+rVV10 (cutoff 510 eV) chose the structures. PBEsol (510 eV) and rev-vdW-DF2 (510 eV) relaxed those again wherever they give a value, with no wider search. All are on r²SCAN+rVV10's lattice. HSE06+D3(BJ) (510 eV) gives single points on r²SCAN+rVV10's structures. In the DFT code each final energy had a search for lower electronic states with collinear spins, which doesn't try every magnetic order. There is no spin–orbit, zero-point or thermal term, and no vibrations were calculated. The free atom is in each method's lowest state, which needn't be the real atom's.", "search": "The learned potentials PET-MAD-S v1.6.0 and PET-OMat-S v1.0.0 (with D3) and a third one relaxed 658 random, grown and altered starts, some of them as deep as the lone adatom, and any that split or came within 4.3 Å of its periodic image was dropped. r²SCAN+rVV10 at 450 eV on a 1×1 k-mesh shifted off Γ began to relax 50 of their low structures, and went on with 18, of which 10 had the full settings. A potential also chose some of the relaxations' steps, but every structure here ends on DFT's own forces (at most 0.06 eV/Å, or 0.08 in the other relaxed methods). rev-vdW-DF2's values for the flat cluster of 6 are from another structure, which another search had chosen, and which is 0.16 eV lower in that method. The lone adatom was relaxed from a structure that another search had found. The flat cluster was relaxed from a structure that another search had found. The heaped cluster was relaxed from a structure that another search had found.", "definitions": "A cluster is heaped if an atom sits on top of others, or stands over 1.2 Å above one and clearly further from the slab, so an upright one counts. Any other is called flat, and can be tilted, puckered or even three-dimensional. Either may be a saddle. One under which a bond of the slab has parted counts apart, as reacted. Reactions, alloying and defects weren't searched for. But for their difference, the energies are of the lower of flat and heaped, and a positive binding is a gain.", "known_errors": "This method missed our own marks against measurements. In r²SCAN+rVV10, dimers' binding on metals had a median error of 47% (0.09 eV; always guessing the measured median gives 34%), too strong in 6 of 14, with the right sign in 10 of 11 changes over 0.1 eV. Lone atoms' binding, nearly all on metals, had a median error of 26% (0.53 eV; always guessing the measured median gives 15%), too strong in 21 of 26, with the right sign in 48 of 62 changes over 0.1 eV. Whether the flat cluster of six is the lower gave the observed wetting in 50 of 59 pairs, and wrongly said 'wets' in 9 and 'does not wet' in 0, while guessing that metals alone are wetted gets 50. No nitride, silica or passivated face was among these. A search of twice the effort from another seed, on 25 random pairs of this sort, ended over 0.1 eV lower for 8 of 129 structures and as much higher for 1 (by at most 1.2 eV, or 11% of that one's binding against free atoms). It found 6 forms that the first hadn't, and missed 3. With a denser mesh (and a metal one layer thicker) or a wider sheet, the binding per atom of 12 clusters of four against free atoms moved by at most 0.09 eV (2%). Heaped less flat moved by at most 0.11 eV (10% of its mean size), but for one case whose new search missed the lowest heap, by 2.0 eV.", "doubts": ["Some of these results are doubtful; see the notes after them."], "note": "Its flat form's atoms differ in height by 2.4 Å, so that form isn't a level layer.", "energies_eV": {"heaped less flat, for the whole cluster (positive if flat is lower)": {"r²SCAN+rVV10": 0.09, "rev-vdW-DF2": 0.16}, "binding per atom, against lone adatoms": {"r²SCAN+rVV10": -0.7, "rev-vdW-DF2": -0.52}, "energy per atom over the bulk metal": {"r²SCAN+rVV10": 0.71, "rev-vdW-DF2": 0.42}, "binding per atom, against free atoms": {"r²SCAN+rVV10": 4.17, "rev-vdW-DF2": 4.62}, "binding against two clusters, of 3 and 3 atoms": {"r²SCAN+rVV10": 0.1}}, "agreement_on_the_sign": {"heaped less flat, for the whole cluster (positive if flat is lower)": "all 2 methods agree", "binding per atom, against lone adatoms": "all 2 methods agree"}, "changes_of_form": ["In PBEsol the flat cluster reacted with the surface.", "In PBEsol the heaped cluster reacted with the surface.", "Of the flat structures that r²SCAN+rVV10 followed, 10 reacted with the surface and 1 became heaped. So the one that is given may be barely stable, or a saddle.", "The methods' values for the flat cluster are of unlike magnetic states, whose atoms' moments sum to 8.1 μB in r²SCAN+rVV10, 2.2 μB in PBEsol, 3.3 μB in rev-vdW-DF2 and 9.9 μB in HSE06+D3(BJ).", "The methods' values for the heaped cluster are of unlike magnetic states, whose atoms' moments sum to 7.9 μB in r²SCAN+rVV10, 2.2 μB in PBEsol, 6.5 μB in rev-vdW-DF2 and 9.9 μB in HSE06+D3(BJ)."], "reacted_over_the_lowest_intact_in_r²SCAN+rVV10_eV": -0.1, "structures_in_r²SCAN+rVV10": {"surface_cell_ang": [[10.87, 0.0], [0.0, 10.87]], "flat": {"shape": "three-dimensional", "raised_atoms": 0, "distances_between_neighbours_ang": [2.57, 2.66, 2.68, 2.72, 2.79], "each_atom's_nearest_in_the_slab_ang": ["Si 2.30, Si 2.30, Si 2.30, Si 2.36, Si 2.36", "Si 2.30, Si 2.34, Si 2.37, Si 2.37, Si 2.46, Si 2.50", "Si 2.37, Si 2.37, Si 2.42, Si 2.44, Si 2.58, Si 2.67", "Si 2.31, Si 2.32, Si 2.34, Si 2.34, Si 2.36, Si 2.43", "Si 2.35, Si 2.39, Si 2.46, Si 2.50, Si 2.52, Si 2.68", "Si 2.32, Si 2.37, Si 2.40, Si 2.48, Si 2.49, Si 2.59"], "heights_over_the_clean_slab's_highest_atom_but_H_ang": [-2.57, -1.77, -4.22, -2.25, -4.13, -2.98], "largest_move_of_a_slab_atom_but_H_ang": 1.35, "atoms'_Hirshfeld_moments_muB": [1.6, -0.9, 1.8, 1.7, 2.1, 1.8], "moment_of_the_cell_muB": 8.0, "highest_filled_and_lowest_empty_level_on_the_mesh_from_the_vacuum_eV": [-4.85, -4.66], "binding_within_the_cluster_lifted_off_and_frozen_eV": 6.95, "binding_of_that_frozen_cluster_to_the_slab_eV": 18.08, "distance_to_its_periodic_image_ang": 4.6, "atoms_from_its_middle_ang": ["Fe 1.95 -0.16 0.42", "Fe 0.16 1.67 1.21", "Fe 3.05 1.47 -1.23", "Fe -1.75 -1.85 0.74", "Fe 0.13 -1.30 -1.15", "Fe -3.54 0.17 0.01"], "nearest_slab_atoms_ang": ["Si 2.38 1.15 2.26", "Si 4.24 0.08 0.38", "Si -1.23 0.30 -0.01", "Si 0.14 -0.82 1.69", "Si -3.86 -2.57 0.12", "Si -2.37 -1.30 -1.43", "Si 2.02 2.86 0.46", "Si -2.40 -3.91 1.64", "Si -0.95 -2.75 -2.65", "Si 1.70 -2.51 0.31", "Si 3.12 -1.35 -1.25", "Si 0.07 4.01 1.56", "Si 1.72 0.02 -2.55", "Si 4.42 2.82 -2.62", "Si 0.48 1.49 -1.13", "Si -5.25 1.43 -1.11", "Si -1.43 -2.12 3.13", "Si 0.43 0.80 3.50", "Si -2.38 1.63 1.64", "Si -3.11 -0.54 2.35", "Si -1.01 2.70 3.20", "Si -3.81 0.15 -2.57", "Si -3.81 2.82 0.19", "Si 2.99 4.14 -1.31", "Si 0.34 -3.97 -1.08", "Si 3.04 1.45 -3.94", "Si -5.22 -1.36 1.61", "Si 0.32 -1.27 -3.94"]}, "heaped": {"shape": "three-dimensional", "raised_atoms": 1, "distances_between_neighbours_ang": [2.51, 2.7, 2.71, 2.77, 2.81], "each_atom's_nearest_in_the_slab_ang": ["Si 2.29, Si 2.31, Si 2.35, Si 2.35, Si 2.37, Si 2.60", "Si 2.31, Si 2.33, Si 2.36, Si 2.38, Si 2.45, Si 2.50", "Si 2.34, Si 2.38, Si 2.42, Si 2.48, Si 2.61, Si 2.64", "Si 2.30, Si 2.32, Si 2.33, Si 2.35, Si 2.35, Si 2.42", "Si 2.31, Si 2.33, Si 2.36, Si 2.42, Si 2.62, Si 2.65", "Si 2.36, Si 2.41, Si 2.42, Si 2.50, Si 2.53, Si 2.61"], "heights_over_the_clean_slab's_highest_atom_but_H_ang": [-2.71, -1.81, -4.23, -2.24, -4.3, -2.9], "largest_move_of_a_slab_atom_but_H_ang": 1.25, "atoms'_Hirshfeld_moments_muB": [1.6, -0.9, 1.9, 1.6, 1.7, 2.0], "moment_of_the_cell_muB": 8.0, "highest_filled_and_lowest_empty_level_on_the_mesh_from_the_vacuum_eV": [-4.93, -4.63], "binding_within_the_cluster_lifted_off_and_frozen_eV": 6.9, "binding_of_that_frozen_cluster_to_the_slab_eV": 18.04, "distance_to_its_periodic_image_ang": 4.6, "atoms_from_its_middle_ang": ["Fe 1.99 -0.17 0.33", "Fe 0.20 1.64 1.22", "Fe 3.11 1.49 -1.20", "Fe -1.74 -1.87 0.79", "Fe 0.03 -1.16 -1.27", "Fe -3.59 0.08 0.13"], "nearest_slab_atoms_ang": ["Si 0.21 -0.87 1.59", "Si -3.80 -2.69 0.19", "Si -1.25 0.30 0.03", "Si 2.46 1.12 2.18", "Si -0.91 -2.79 -2.61", "Si -2.32 -1.31 -1.38", "Si 2.02 2.87 0.47", "Si 4.45 2.80 -2.59", "Si 3.29 -1.41 -1.19", "Si -2.32 -3.95 1.73", "Si 4.33 0.04 0.41", "Si 0.51 1.41 -1.10", "Si 1.74 -2.53 0.26", "Si 0.11 3.98 1.63", "Si 1.83 -0.07 -2.46", "Si -1.29 -2.13 3.15", "Si -5.20 1.43 -1.07", "Si 0.54 0.69 3.46", "Si -3.03 -0.59 2.47", "Si -0.90 2.61 3.25", "Si -2.34 1.58 1.74", "Si -5.12 -1.38 1.67", "Si 3.02 4.13 -1.28", "Si 0.36 -1.30 -3.90", "Si -3.78 0.11 -2.52", "Si 3.08 1.42 -3.90", "Si -3.77 2.79 0.26", "Si 0.37 -3.99 -1.05"]}, "reacted": {"shape": "three-dimensional", "distances_between_neighbours_ang": [2.58, 2.6, 2.64, 2.71, 2.77], "each_atom's_nearest_in_the_slab_ang": ["Si 2.29, Si 2.33, Si 2.35, Si 2.42, Si 2.48, Si 2.55", "Si 2.20, Si 2.29, Si 2.29, Si 2.31, Si 2.33, Si 2.35", "Si 2.35, Si 2.37, Si 2.40, Si 2.44, Si 2.53, Si 2.56", "Si 2.32, Si 2.33, Si 2.35, Si 2.38, Si 2.41, Si 2.43", "Si 2.29, Si 2.32, Si 2.34, Si 2.37, Si 2.39, Si 2.57", "Si 2.29, Si 2.33, Si 2.36, Si 2.42"], "heights_over_the_clean_slab's_highest_atom_but_H_ang": [-1.9, -3.17, -1.51, -2.59, -4.37, 0.2], "slab_bonds_parted": {"Si–Si": 3}, "largest_move_of_a_slab_atom_but_H_ang": 1.91, "atoms'_Hirshfeld_moments_muB": [-0.8, 0.5, 1.7, 1.0, 1.2, 2.6], "moment_of_the_cell_muB": 6.0, "highest_filled_and_lowest_empty_level_on_the_mesh_from_the_vacuum_eV": [-4.72, -4.39], "distance_to_its_periodic_image_ang": 7.0, "atoms_from_its_middle_ang": ["Fe 1.80 -2.48 0.33", "Fe -0.20 -1.33 -0.95", "Fe -1.01 0.73 0.71", "Fe -2.91 2.14 -0.37", "Fe 1.43 0.47 -2.15", "Fe 0.90 0.46 2.42"], "nearest_slab_atoms_ang": ["Si -2.38 -1.19 -0.63", "Si 1.20 0.10 0.15", "Si 1.65 -1.70 2.51", "Si 1.70 -2.27 -1.95", "Si -0.88 0.73 -1.68", "Si 3.00 1.59 -3.38", "Si -0.46 -1.70 1.31", "Si 0.15 -1.10 -3.27", "Si -3.86 3.09 -2.26", "Si -5.15 1.70 -0.83", "Si -0.15 -3.62 -0.54", "Si -0.64 2.90 -0.11", "Si -2.45 4.40 -0.84", "Si 3.32 -0.83 -0.38", "Si -0.41 2.42 2.37", "Si -3.72 0.21 0.76", "Si 1.27 2.82 -1.72", "Si 3.13 0.92 1.60", "Si -4.24 3.50 1.16", "Si -2.77 1.94 2.09", "Si 4.21 -2.72 0.86", "Si 1.65 -5.01 0.71", "Si 1.59 0.28 -4.70", "Si 2.77 -3.76 2.35", "Si 4.44 0.25 -2.13", "Si -2.43 1.61 -3.34"]}}, "states_in_HSE06+D3(BJ)": {"flat": {"moment_of_the_cell_muB": 10.0, "highest_filled_and_lowest_empty_level_on_the_mesh_from_the_vacuum_eV": [-4.88, -4.49]}, "heaped": {"moment_of_the_cell_muB": 10.0, "highest_filled_and_lowest_empty_level_on_the_mesh_from_the_vacuum_eV": [-4.84, -4.47]}, "clean slab": {"band_edges_from_the_vacuum_on_a_2x2_mesh_through_Gamma_eV": [-5.52, -4.79]}, "D3's_part_of_heaped_less_flat_which_can_jump_with_coordination_eV": -0.03}, "lone_adatom": {"binding_against_the_free_atom_eV": {"r²SCAN+rVV10": 4.87, "PBEsol": 6.18, "rev-vdW-DF2": 5.13, "HSE06+D3(BJ)": 3.23}, "in_r²SCAN+rVV10": {"each_atom's_nearest_in_the_slab_ang": ["Si 2.29, Si 2.32, Si 2.35, Si 2.46, Si 2.47, Si 2.47"], "heights_over_the_clean_slab's_highest_atom_but_H_ang": [-1.96], "largest_move_of_a_slab_atom_but_H_ang": 0.93, "atoms'_Hirshfeld_moments_muB": [1.7], "moment_of_the_cell_muB": 2.0, "highest_filled_and_lowest_empty_level_on_the_mesh_from_the_vacuum_eV": [-5.21, -4.55]}}, "free_atom's_unpaired_electrons": {"r²SCAN+rVV10": 4.0, "PBEsol": 4.0, "rev-vdW-DF2": 4.0, "HSE06+D3(BJ)": 4.0}, "bulk_metal_cohesive_energy_eV": {"r²SCAN+rVV10": 4.88, "PBEsol": 5.66, "rev-vdW-DF2": 5.03}, "clean_slab_in_r²SCAN+rVV10": {"band_edges_from_the_vacuum_on_a_2x2_mesh_through_Gamma_eV": [-5.36, -4.98]}, "other_runs": "Those of the lone adatom, the clean slab and the other references are in this pair's record of two atoms, and each smaller cluster's in its own.", "notes_on_the_results": {"doubts": ["The lone adatom lies 2.0 Å below the slab's highest atom but H, and so in the surface or a hollow of it.", "An atom of the flat cluster of 5 lies 0.8 Å below the slab's highest atom but H, and so in the surface or a hollow of it.", "An atom of the heaped cluster of 5 lies 0.7 Å below the slab's highest atom but H, and so in the surface or a hollow of it.", "An atom of the flat cluster lies 4.2 Å below the slab's highest atom but H, and so in the surface or a hollow of it.", "An atom of the heaped cluster lies 4.3 Å below the slab's highest atom but H, and so in the surface or a hollow of it.", "The cluster that the energies use lies wholly beneath the slab's top layer, so they say nothing of how the metal binds to this surface or wets it.", "The lowest clusters of 2 and 5 lie at another depth than this size's, by over 1.5 Å. So a binding that counts from such a one includes a change of place, and can be large and of either sign.", "No energy in HSE06+D3(BJ) is given that would use r²SCAN+rVV10's flat cluster of 4. ", "No energy in HSE06+D3(BJ) is given that would use r²SCAN+rVV10's flat cluster of 6. ", "No energy in HSE06+D3(BJ) is given that would use r²SCAN+rVV10's heaped cluster of 6. ", "With 2 Fe, a flat structure that was about 0.7 eV lower on the rough settings didn't keep that form as it was relaxed further. So the flat one that is left lies high, and the energies that would rest on it are left out.", "With 5 Fe, a heaped structure that was about 1.0 eV lower on the rough settings didn't keep that form as it was relaxed further. So the heaped one that is left lies high, and the energies that would rest on it are left out.", "With 6 Fe a learned potential gave a lower structure that came too near its periodic image, such as an endless chain, so a larger cell may hold a lower and longer shape.", "With 2, 3, 4, 5 and 6 Fe a reacted structure lies lower in r²SCAN+rVV10, so the intact ones that the energies use are only metastable.", "The program questioned the state or energy of the lone adatom in HSE06+D3(BJ) (dispersion_reference_change), the flat cluster in HSE06+D3(BJ) (dispersion_reference_change, unconfirmed_state), the heaped cluster in r²SCAN+rVV10 (unconfirmed_state), the heaped cluster in HSE06+D3(BJ) (dispersion_reference_change, unconfirmed_state) and the clean slab in HSE06+D3(BJ) (dispersion_reference_change)."]}, "run_times": ["relaxations with a learned potential, and not DFT, 5 runs (78 atoms): 1 to 13 s each on one shared H100.", "search for a cluster's structures on the learned potential PET-MAD-S v1.6.0 (78 atoms): 733 s on 8 vCPUs (Intel Xeon).", "search for a cluster's structures on the learned potential PET-OMat-S v1.0.0 (78 atoms): 681 s on 8 vCPUs (AMD EPYC).", "r²SCAN+rVV10 points of a first look at a cluster, in the DFT code, 9 runs (78 atoms): 10 to 13 s each on one H100.", "r²SCAN+rVV10 points of a first look at a cluster (first steps chosen on PET-MAD-S v1.6.0, corrected to them), in the DFT code, 20 runs (78 atoms): 18 to 33 s each on one H100.", "r²SCAN+rVV10 points of a first look at a cluster (first steps chosen on PET-OMat-S v1.0.0, corrected to them), in the DFT code, 20 runs (78 atoms): 17 to 31 s each on one H100.", "r²SCAN+rVV10 points that relax a cluster (first steps chosen on PET-OMat-S v1.0.0, corrected to them), in the DFT code, 9 runs (78 atoms): 23 to 53 s each on one H100.", "r²SCAN+rVV10 points that relax a cluster, in the DFT code, 3 runs (78 atoms): 12 to 16 s each on one H100.", "r²SCAN+rVV10 points that relax a cluster (first steps chosen on PET-MAD-S v1.6.0, corrected to them), in the DFT code, 6 runs (78 atoms): 30 to 54 s each on one H100.", "r²SCAN+rVV10 points that relax a cluster, with the search for lower states (first steps chosen on PET-OMat-S v1.0.0, corrected to them), in the DFT code, 5 runs (78 atoms): 94 to 157 s each on one H100.", "r²SCAN+rVV10 points that relax a cluster, with the search for lower states, in the DFT code, 4 runs (78 atoms): 36 to 70 s each on one H100.", "search for a cluster's structures at the lone adatom's depth, on the learned potential PET-MAD-S v1.6.0, 4 runs (78 atoms): 184 to 286 s each on 16 vCPUs (AMD EPYC, Intel Xeon).", "search for a cluster's structures at the lone adatom's depth, on the learned potential PET-OMat-S v1.0.0, 4 runs (78 atoms): 100 to 211 s each on 16 vCPUs (AMD EPYC, Intel Xeon).", "r²SCAN+rVV10 points that relax a cluster, with the search for lower states (first steps chosen on PET-MAD-S v1.6.0, corrected to them), in the DFT code, 3 runs (78 atoms): 51 to 91 s each on one H100.", "PBEsol points that relax a cluster, with the search for lower states, in the DFT code, 4 runs (78 atoms): 14 to 52 s each on one H100.", "rev-vdW-DF2 points that relax a cluster, with the search for lower states, in the DFT code, 3 runs (78 atoms): 38 to 54 s each on one H100.", "HSE06+D3(BJ) single point of a cluster on its slab, with the search for lower states, in the DFT code, 4 runs (78 atoms): 120 to 159 s each on one H100.", "r²SCAN+rVV10 single points of a cluster lifted off its slab, with the search for lower states, in the DFT code, 4 runs (6 atoms): 27 to 69 s each on one H100.", "PBEsol points that relax a cluster, with the search for lower states (first steps chosen on PET-OMat-S v1.0.0, corrected to them), in the DFT code (78 atoms): 36 s on one H100.", "rev-vdW-DF2 points that relax a cluster, with the search for lower states (first steps chosen on PET-OMat-S v1.0.0, corrected to them), in the DFT code (78 atoms): 57 s on one H100."]}